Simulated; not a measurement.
{"series": "O replaced by S (7/3 for each (1×1) cell), on bare (-111) faces of the class: oxide", "what_changes": "the material, and with it the slab's cell and thickness", "about": "These values are gathered from the members' own records, and the series may have further members that aren't given here. A pair of members is compared in the methods that have both. The methods disagree on it if two put it in opposite orders, each by more than any stated margin, and it's otherwise too close to tell if one is within that margin. Signs are counted likewise. A percentage is null where the mean size is within the margin. Agreement between methods doesn't show that they're right.", "quantities": [{"quantity": "the mean energy of O(surface) + H₂S(g) → S(surface) + H₂O(g), in eV", "methods_and_checks": ["r²SCAN+rVV10, on the lowest structures that a search on learned potentials and DFT's relaxations found. A mean or a change counts from the starting surface. RPBE, rev-vdW-DF2 and HSE06 are single points on the r²SCAN+rVV10 structures and lattice, and of those only rev-vdW-DF2 has dispersion. The cell keeps the untreated lattice, so a modified layer can be strained. Energies have no zero-point, thermal or spin–orbit terms, and none is a barrier. These values haven't been checked against measurements."], "members": [{"member": "bare monoclinic HfO₂(-111), at 5.3 per nm²", "note": "The added atoms lie on the surface, and break none of its back bonds.", "r²SCAN+rVV10": 0.14, "RPBE": 0.29, "rev-vdW-DF2": 0.2, "HSE06": 0.1}, {"member": "bare monoclinic ZrO₂(-111), at 5.3 per nm²", "note": "The added atoms lie on the surface, and break none of its back bonds.", "r²SCAN+rVV10": 0.1, "RPBE": 0.28, "rev-vdW-DF2": 0.16, "HSE06": 0.07}], "agreement": {"margin": 0.03, "all methods": {"on_each_member's_sign": {"agree": 2, "disagree": 0}, "on_each_pair's_order": {"agree": 0, "disagree": 0, "too_close_to_tell": 1}}, "RPBE against r²SCAN+rVV10": {"on_each_member's_sign": {"agree": 2, "disagree": 0}, "on_each_pair's_order": {"agree": 0, "disagree": 0, "too_close_to_tell": 1}, "mean_difference": 0.165, "mean_absolute_difference_as_percent_of_the_mean_size": 137.5, "mean_absolute_difference_in_changes_between_members_as_percent_of_their_mean_size": 75.0}, "rev-vdW-DF2 against r²SCAN+rVV10": {"on_each_member's_sign": {"agree": 2, "disagree": 0}, "on_each_pair's_order": {"agree": 1, "disagree": 0}, "mean_difference": 0.06, "mean_absolute_difference_as_percent_of_the_mean_size": 50.0, "mean_absolute_difference_in_changes_between_members_as_percent_of_their_mean_size": 0.0}, "HSE06 against r²SCAN+rVV10": {"on_each_member's_sign": {"agree": 2, "disagree": 0}, "on_each_pair's_order": {"agree": 0, "disagree": 0, "too_close_to_tell": 1}, "mean_difference": -0.035, "mean_absolute_difference_as_percent_of_the_mean_size": 29.2, "mean_absolute_difference_in_changes_between_members_as_percent_of_their_mean_size": 25.0}}}, {"quantity": "the rise of the vacuum level over the slab's inside, in eV", "methods_and_checks": ["r²SCAN+rVV10, on the lowest structures that a search on learned potentials and DFT's relaxations found. A mean or a change counts from the starting surface. RPBE, rev-vdW-DF2 and HSE06 are single points on the r²SCAN+rVV10 structures and lattice, and of those only rev-vdW-DF2 has dispersion. The cell keeps the untreated lattice, so a modified layer can be strained. Energies have no zero-point, thermal or spin–orbit terms, and none is a barrier. These values haven't been checked against measurements."], "members": [{"member": "bare monoclinic HfO₂(-111), at 5.3 per nm²", "r²SCAN+rVV10": 1.41, "RPBE": 1.39, "rev-vdW-DF2": 1.26, "HSE06": 1.47}, {"member": "bare monoclinic ZrO₂(-111), at 5.3 per nm²", "r²SCAN+rVV10": 1.39, "RPBE": 1.35, "rev-vdW-DF2": 1.23, "HSE06": 1.41}], "agreement": {"margin": 0.03, "all methods": {"on_each_member's_sign": {"agree": 2, "disagree": 0}, "on_each_pair's_order": {"agree": 0, "disagree": 0, "too_close_to_tell": 1}}, "RPBE against r²SCAN+rVV10": {"on_each_member's_sign": {"agree": 2, "disagree": 0}, "on_each_pair's_order": {"agree": 0, "disagree": 0, "too_close_to_tell": 1}, "mean_difference": -0.03, "mean_absolute_difference_as_percent_of_the_mean_size": 2.1, "mean_absolute_difference_in_changes_between_members_as_percent_of_their_mean_size": null}, "rev-vdW-DF2 against r²SCAN+rVV10": {"on_each_member's_sign": {"agree": 2, "disagree": 0}, "on_each_pair's_order": {"agree": 0, "disagree": 0, "too_close_to_tell": 1}, "mean_difference": -0.155, "mean_absolute_difference_as_percent_of_the_mean_size": 11.1, "mean_absolute_difference_in_changes_between_members_as_percent_of_their_mean_size": null}, "HSE06 against r²SCAN+rVV10": {"on_each_member's_sign": {"agree": 2, "disagree": 0}, "on_each_pair's_order": {"agree": 0, "disagree": 0, "too_close_to_tell": 1}, "mean_difference": 0.04, "mean_absolute_difference_as_percent_of_the_mean_size": 2.9, "mean_absolute_difference_in_changes_between_members_as_percent_of_their_mean_size": null}}}]}